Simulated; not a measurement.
{"formula": "CaAsO3", "space_group": "P-1", "property": "band gap", "method": {"name": "HSE06, without phonons or spin–orbit coupling, but for the values that name the coupling", "program": "dft"}, "notes": ["HSE06's band edges were sought on its k-mesh, at points where the ground state's bands lie at or near their edges, and where its own levels pointed to a narrower gap. So a place that symmetry doesn't fix is usually taken from those bands, and is only rough.", "Coordinates of k are in the reciprocal axes of the conventional cell."], "values": {"band_gap_eV": 5.36, "gap_type": "indirect", "valence_top_at": "near k = (0.22, 0.11, −0.56)", "conduction_bottom_at": "near k = (−0.18, 0.42, 0.02)", "least_direct_gap_eV": 5.56, "least_direct_gap_at": "near k = (0.42, 0.19, −0.48)", "band_gap_with_spin_orbit_eV": 5.36}, "structure": {"cell": {"a": 6.812, "b": 6.866, "c": 6.742, "alpha": 94.02, "beta": 109.9, "gamma": 99.83}, "sites": [["Ca", "2i", 0.2476, 0.3464, 0.3092], ["Ca", "2i", 0.2501, 0.8794, 0.5956], ["As", "2i", 0.2764, 0.3659, 0.7922], ["As", "2i", 0.2823, 0.8298, 0.1296], ["O", "2i", 0.1176, 0.8189, 0.8787], ["O", "2i", 0.1187, 0.201, 0.5649], ["O", "2i", 0.1945, 0.6601, 0.2623], ["O", "2i", 0.3489, 0.0471, 0.2938], ["O", "2i", 0.3962, 0.5377, 0.6701], ["O", "2i", 0.4698, 0.1887, 0.8778]], "relaxed_in": "r²SCAN", "starting_structure": "a guess, made by putting other elements into another crystal's structure, and relaxing or resizing it with learned potentials"}, "ground_state": {"method": "r²SCAN", "program": "dft", "energy_above_hull_meV_per_atom": 0, "band_gap_eV": 4.41, "magnetic_order": "none"}, "notes_on_the_results": {"notes": ["Spin–orbit coupling doesn't change the gap in r²SCAN on this structure, and so is taken not to change HSE06's."], "on_the_method": {"known_error": "In our tests on crystals other than halides to which it gave 4 to 6 eV, HSE06 missed 14 measured band gaps by 0.4 eV on average, nearly always too narrow, and 28 edges of absorption by as much, either way."}}, "run_times": {"this_property": ["HSE06 single point with band energies (20 atoms, 18 k-points, bands at 9 k-points): 34 s on 16 vCPUs (AMD EPYC).", "r²SCAN+SOC single point with band energies (20 atoms, 36 k-points, with a search for the band edges over many further k-points): 25 s on 16 vCPUs (AMD EPYC).", "Together these used 16 vCPU-minutes.", "Of these, the runs added for a study of the band edges with spin–orbit coupling (methods run: r²SCAN+SOC) used 6.7 vCPU-minutes.", "A calculation may also rest on runs that weren't added for it."]}}